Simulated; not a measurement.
{"material": "I4₁md NbAs(001) on P2₁3 RuGe(100)", "family": "metals on semiconductors and insulators", "design": {"substrate": "RuGe", "film": "NbAs", "fit": 1}, "method": "One abrupt interface between two stoichiometric slabs in vacuum, at 0 K, with the film strained to the substrate. The bulk runs that line the slabs up are on that build too, but HSE06's edges are from an earlier one, and keep the places that they have there against the middle of r²SCAN+rVV10's gap. Indices are on the axes of each space group's standard setting. Each crystal was relaxed beforehand in r²SCAN+rVV10 in VASP. The learned potential PET-MAD ranked its faces and endings, and with D3 chose the arrangement, and but for magnetic metals and some other magnets set the film's thinning and inner displacements and each slab's far face, which DFT holds as they are. On earlier builds of our DFT code (PAW, 480 eV, dipole correction), r²SCAN+rVV10 first relaxed up to 6 Å on each side of the interface, and the same atoms of each slab alone, for up to three pairs of endings. The reported pair is the one that then had the highest work of separation less the cost of its two cuts, which is the potential's less what the bare slabs gain in DFT. The (001) of NbAs is cut with its metal outermost. Wherever its bare slab's outer plane isn't yet wholly of As, the method starts that slab again with its outer bilayer slid and turned over, so that each Nb lies over an atom of As in the next bilayer, and each As over one of Nb. The film is then joined to the substrate again. PET-MAD, with D3, tries 48 placings of the two relaxed slabs as rigid bodies, and r²SCAN+rVV10 relaxes the best. That cell ends 0.39 J/m² above the first, so the first is reported. In the reported joined cell, NbAs's outer plane is still wholly of Nb. The other bare slab is the search's own, and may not be its lowest. Band edges are those of the unstrained bulk crystals in HSE06, plus any spin–orbit shift, lined up by the atoms' potentials in each slab's middle, and followed to the interface along any field there. The spin–orbit shifts of RuGe are HSE06's own, on that build. They're how far the whole zone's edges move, against the mean potential, when the coupling is turned on.", "check_against_measurements": {"summary": "The barriers were compared with published measurements on 249 pairs, whatever face was measured and with a pair's two barriers related by its measured gap, and were 0.45 eV off for electrons and 0.53 for holes (root mean square), with the largest misses on wide gaps. Their differences between two substrates under one metal beat predicting none, though for electrons only narrowly without the gaps of over 5 eV, but those between two metals on one substrate didn't: they were 0.44 eV off against 0.38, though 70% of those measured at 0.2 eV or more had the right sign. The works were compared with those of 62 pairs, mostly from liquid drops on ceramics or glass and then raised by 28% (the median by which the solid metals' calculated surface energies exceed their liquids' measured surface tensions), and were 0.76 J/m² too high on average, most of all on nitrides, SiC and diamond, and their differences were worse than predicting none (1.04 against 0.54 J/m²). The dipole is unchecked. Where two metals' barriers were calculated to differ by 0.65 eV or more, the measured difference was typically a third of that, so a ranking of metals is the calculation's, and may not hold in real contacts. The 25 electron barriers that were calculated at 0.6 eV or less, with 1.5 eV or more for holes, were 0.5 eV too low on average. About a fifth of the library was added after this comparison: most of its magnets, ordered alloys and semimetals, every crystal of over 24 atoms, and those with Pr, Nd or a noble gas. Eleven electron barriers with those metals, seven of them Cr's, were then 0.77 eV off, or 0.43 without Cr on BN, which was 2.2 eV too low. Three more were stopped unfinished.", "properties": {"electron barrier": {"bar": "missed, with an error in a change of substrate of 0.63 eV, against a bar of 0.40 and 1.31 for predicting no change", "least_change_taken_as_resolved": "0.65 eV"}, "hole barrier": {"bar": "missed, with an error in a change of substrate of 0.80 eV, against a bar of 0.40 and 1.71 for predicting no change", "least_change_taken_as_resolved": "0.8 eV"}}, "failed": {"a barrier's change between two metals on one substrate": "an error of 0.44 eV, against a bar of 0.40 and 0.38 for predicting no change", "work of separation": "an error in a change of 1.04 J/m², against a bar of 0.45 and 0.54 for predicting no change"}}, "known_limit": "Against measurements of liquid metals on crystals with a gap, this method's works of separation did worse than predicting no change. They are those of ideal, clean faces, and can be many times the measured ones, above all on diamond, SiC and nitrides.", "warnings": ["Nothing tests how far the two crystals would react in time, or whether this interface could be grown. Other faces, endings or oxygen contents can give very different values."], "caution": "Some of these results are doubtful; see the notes after them.", "substrate": {"formula": "RuGe", "space_group": "P2_13", "lattice_lengths_A": [4.843, 4.843, 4.843], "face": "(100)", "cells_in_the_ending": 1, "outer_planes_before_relaxing": "RuGe, RuGe at 1.1 Å, RuGe at 2.5 Å", "on_the_relaxed_bare_face": "each element's outermost atom lies at a depth of 0.0 Å for Ge and 0.1 Å for Ru", "hse06_gap_eV": 0.51, "r2scan_rvv10_gap_without_spin_orbit_coupling_eV": 0.19, "spin_orbit_coupling_included": true, "bare_ionisation_energy_eV": 4.88, "bare_electron_affinity_eV": 4.37}, "film": {"formula": "NbAs", "space_group": "I4_1md", "lattice_lengths_A": [3.454, 3.454, 11.718], "face": "(001)", "cells_in_the_ending": 1, "outer_planes_before_relaxing": "Nb, As at 1.0 Å, Nb at 2.9 Å", "on_the_relaxed_bare_face": "each element's outermost atom lies at a depth of 0.0 Å for As and 1.0 Å for Nb", "note": "The lattice lengths are the unstrained crystal's, and the bare levels the strained film's.", "bare_work_function_eV": 4.45}, "fit": "2 cells of NbAs(001) on 1 of RuGe(100), with [110] along [010], in 23.5 Å² and 56 atoms; the film is strained by −0.8% and −0.8% in the plane and +1.0% along its normal", "values": {"electron_barrier_eV": 0.32, "hole_barrier_eV": 0.19, "work_of_separation_J_per_m2": 2.54, "shortest_distance_across_A": 2.58, "interface_dipole_eV": -0.24}, "standard_errors": {"electron_barrier_eV": 0.2, "hole_barrier_eV": 0.2, "interface_dipole_eV": 0.2}, "definitions": {"electron_barrier_eV": "The substrate's conduction edge less the Fermi level.", "hole_barrier_eV": "The Fermi level less the substrate's valence edge.", "work_of_separation_J_per_m2": "The energy to part the interface into two relaxed slabs, with the film still strained.", "shortest_distance_across_A": "The shortest distance between an atom of the substrate and one of the film.", "interface_dipole_eV": "How far joining raises the film's levels against the substrate's, from where a common vacuum level puts them.", "standard_errors": "Rough allowances for tied endings, a field in a slab, charge in r²SCAN's bands or a semimetal's gap on the k-mesh. They aren't statistical, and leave out the method's own error."}, "search": ["the learned potential PET-MAD, with D3's dispersion, relaxed 32 placings, and has a work of separation of 4.72 J/m² for this one, against its own bare slabs", "RuGe ends, before relaxing and in one cell of its face, in RuGe, RuGe at 1.1 Å, RuGe at 2.5 Å", "NbAs ends, before relaxing and in one cell of its face, in Nb, As at 1.0 Å, Nb at 2.9 Å"], "other_endings": [], "bonding": "shortest distance across 2.58 Å (Nb–Ge, the film's atom first); contacts within 1.17 times their covalent radii and 0.7 Å of both atoms' shortest: Nb–Ge 12.8 per nm² at 2.58–2.82 Å, Nb–Ru 21.3 per nm² at 2.61–3.38 Å, As–Ru 4.3 per nm² at 2.70 Å", "structure": {"cell_A": [[4.843, 0.0, 0.0], [0.0, 4.843, 0.0], [0.0, 0.0, 48.0]], "symbols": "Ru Ge Ge Ru Ru Ge Ge Ru Ru Ge Ge Ru Ru Ge Ge Ru Ru Ge Ge Ru Ru Ge Ge Ru Ru Ge Ge Ru Ru Ge Ge Ru Ru Ge Ge Ru Ru Ge Ge Ru As Nb As Nb As Nb As Nb As Nb As Nb As Nb As Nb", "substrate_atoms": 40, "positions_from_the_learned_potential_A": [[1.58, 0.74, 7.02], [0.85, 3.15, 6.92], [3.99, 0.75, 7.65], [3.17, 3.1, 7.91], [0.63, 4.19, 9.23], [1.65, 1.68, 9.31], [3.21, 4.06, 10.17], [4.23, 1.8, 10.33], [1.81, 0.63, 11.56], [0.79, 3.21, 11.75], [4.05, 0.79, 12.59], [3.04, 3.04, 12.76], [0.62, 4.22, 14.0], [1.63, 1.63, 14.17], [3.21, 4.05, 15.01], [4.22, 1.8, 15.18], [1.8, 0.62, 16.42], [0.79, 3.21, 16.59], [4.05, 0.79, 17.43], [3.04, 3.04, 17.6], [0.62, 4.22, 18.84], [1.63, 1.63, 19.01], [3.21, 4.05, 19.85], [4.22, 1.8, 20.02], [1.8, 0.62, 21.26], [0.79, 3.21, 21.43], [4.05, 0.79, 22.27], [3.04, 3.04, 22.44], [0.62, 4.22, 23.68], [1.63, 1.63, 23.86], [3.2, 4.06, 24.69], [4.22, 1.8, 24.86], [1.81, 0.62, 26.12], [0.76, 3.22, 26.26], [4.11, 0.8, 27.13], [3.03, 3.06, 27.2], [0.7, 4.19, 28.58], [1.67, 1.66, 28.77], [3.07, 4.25, 29.33], [4.16, 1.83, 29.61], [0.7, 1.26, 41.08], [0.7, 3.68, 40.13], [1.91, 2.48, 38.13], [4.33, 2.48, 37.15], [0.7, 3.69, 35.18], [0.69, 1.28, 34.22], [2.01, 0.18, 32.3], [4.46, 4.79, 31.43], [3.12, 3.68, 41.08], [3.12, 1.26, 40.13], [4.33, 0.05, 38.13], [1.91, 0.06, 37.15], [3.11, 1.26, 35.2], [3.13, 3.68, 34.21], [4.3, 2.39, 32.24], [1.87, 2.67, 31.32]], "relaxed_positions_A": [[1.58, 0.74, 7.02], [0.85, 3.15, 6.92], [3.99, 0.75, 7.65], [3.17, 3.1, 7.91], [0.63, 4.19, 9.23], [1.65, 1.68, 9.31], [3.21, 4.06, 10.17], [4.23, 1.8, 10.33], [1.81, 0.63, 11.56], [0.79, 3.21, 11.75], [4.05, 0.79, 12.59], [3.04, 3.04, 12.76], [0.62, 4.22, 14.0], [1.63, 1.63, 14.17], [3.21, 4.05, 15.01], [4.22, 1.8, 15.18], [1.8, 0.62, 16.42], [0.79, 3.21, 16.59], [4.05, 0.79, 17.43], [3.04, 3.04, 17.6], [0.62, 4.22, 18.84], [1.63, 1.63, 19.01], [3.21, 4.05, 19.85], [4.22, 1.8, 20.02], [1.8, 0.62, 21.26], [0.79, 3.21, 21.43], [4.05, 0.79, 22.27], [3.04, 3.04, 22.44], [0.62, 4.22, 23.68], [1.63, 1.63, 23.86], [3.21, 4.05, 24.69], [4.23, 1.8, 24.85], [1.81, 0.62, 26.1], [0.76, 3.22, 26.29], [4.09, 0.8, 27.11], [3.03, 3.04, 27.2], [0.69, 4.24, 28.56], [1.68, 1.67, 28.78], [3.08, 4.23, 29.34], [4.18, 1.86, 29.66], [0.66, 1.28, 41.19], [0.66, 3.71, 40.24], [1.87, 2.5, 38.24], [4.29, 2.5, 37.26], [0.66, 3.72, 35.28], [0.65, 1.3, 34.29], [1.97, 0.18, 32.36], [4.41, 4.82, 31.47], [3.08, 3.7, 41.19], [3.08, 1.28, 40.24], [4.29, 0.07, 38.24], [1.87, 0.08, 37.26], [3.08, 1.29, 35.29], [3.09, 3.71, 34.3], [4.24, 2.41, 32.3], [1.82, 2.67, 31.32]], "largest_force_eV_per_A": 0.016}, "notes_on_the_results": {"warnings": ["Alone, the slab of RuGe has states deep in its gap, as a face that isn't fully reconstructed does. Its bare levels, the dipole and the work may therefore be far from a real surface's, and so may the line-up where the crystals hardly bond.", "The Fermi level has reached r²SCAN's own valence band, whose carriers hold it back, so the barriers are less sure. The edges are read just behind the relaxed atoms.", "Alone, the slab of NbAs has rearranged, moving an atom of Nb by 2.1 Å. Its bare levels are that slab's, and the work is measured against it.", "The new slab is one more start, and not a search of the face's reconstructions, and the second joined cell is one more placing. A lower joined cell would have a higher work, and could have another line-up and dipole. The comparison with measurements had each search's own bare slabs and joined cell, so it doesn't test a work that is found this way.", "The comparison with measurements had no search of the whole zone, and took every spin–orbit shift from r²SCAN, so it doesn't test how the edges of RuGe are found here."]}, "run_times": ["structure search with the learned potential PET-MAD and D3 (56 atoms): 74 s on 16 vCPUs (AMD EPYC).", "r²SCAN+rVV10 potentials and edges of a bulk crystal in our DFT code (8 atoms): 8 s on 16 vCPUs (AMD EPYC).", "HSE06 band edges of a bulk crystal in our DFT code (8 atoms): 30 s on 16 vCPUs (Intel Xeon).", "r²SCAN+rVV10 relaxation of a slab in our DFT code, 3 runs (16 to 56 atoms): 37 to 146 s each on 16 vCPUs (AMD EPYC, Intel Xeon).", "r²SCAN+rVV10 single point of a slab in our DFT code, 3 runs (16 to 56 atoms): 22 to 186 s each on 16 vCPUs (AMD EPYC, Intel Xeon).", "r²SCAN+rVV10 single point of a slab in our DFT code, 3 runs (40 to 56 atoms): 78 to 148 s each on 16 vCPUs (AMD EPYC).", "r²SCAN+rVV10 single point of a slab in our DFT code, 2 runs (16 atoms): 18 to 23 s each on 8 vCPUs (AMD EPYC).", "potentials and band edges of a bulk crystal in our DFT code, in r²SCAN+rVV10 (8 atoms): 5 s on 16 vCPUs (AMD EPYC).", "r²SCAN+rVV10 relaxation of a slab in our DFT code (16 atoms): 83 s on 8 vCPUs (Intel Xeon).", "search of a film's placings with the learned potential PET-MAD and D3 (56 atoms): 36 s on 16 vCPUs (Intel Xeon).", "r²SCAN+rVV10 relaxation of a slab in our DFT code (56 atoms): 141 s on 16 vCPUs (AMD EPYC).", "HSE06 band edges of RuGe, at listed points and over the zone, in our DFT code (8 atoms): 21 s on 16 vCPUs (AMD EPYC).", "HSE06 band edges of RuGe over the zone, without and with spin–orbit coupling, each started from r²SCAN, in our DFT code (8 atoms): 80 s on 16 vCPUs (Intel Xeon)."]}